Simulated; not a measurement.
{"formula": "CuRu2O6", "space_group": "P4_2/mnm", "property": "orbital make-up of the electronic states", "method": {"name": "r²SCAN+U (U = 3 eV on Cu), with Löwdin's projections of the states", "program": "our DFT code", "known_error": "In our tests on eleven compounds of Cr to Ni, VASP's U, which acts on other orbitals than our DFT code's, gave the d states 1 to 9 points more of the valence edge, in one made the lowest empty state another band's, and moved the d states' centre up by up to 0.4 eV and the anion's p down by up to 0.6 in the five where those were compared, while another choice of orbitals often changes a share by 10 to 60% of itself."}, "notes": ["Our DFT code projects the states on free atoms' orbitals, made orthogonal by Löwdin's method, and our own script averages over energy, so counts and shares are approximate.", "A shell's centre is the mean energy of the middle 80% of its filled states, over all its element's atoms, and its marks are the means around their 10% and 90% points. Its count includes its share of the bonds, so a formally empty shell has one too.", "What a shell has below the lowest energy that is counted, as in the 2s bands of N, O and F, is left out, so its count can be short.", "Energies are from the Fermi level, and states are counted down to −12 eV. A shell may have gaps between its marks, so its centre is a mean and needn't be a level. Weight in a distant band can pull a mark far out, and the centre too.", "The U lowers the filled states of the shell that it acts on and raises the empty ones, so these figures depend on its size.", "Densities of states are of both spins, and are converged to about 5%, except beside narrow peaks and in dips. Those at the Fermi level are averaged over about 0.1 eV, so beside a steep edge they take in its tail.", "The rest of the states lies in shells that aren't named, such as most elements' outer s, or in no orbital, as between the atoms. Most metals' empty p shells aren't projected on, so their neighbours' counts and shares take in part of that weight.", "The remaining notes are on the crystal's structure and ground state.", "r²SCAN+U can choose the wrong magnetic order, or give one to a crystal that really has none."], "caution": "The crystal's structure or ground state is in some doubt; see the notes after the results.", "structure": {"cell": {"a": 4.506, "c": 9.156}, "sites": [["Cu", "2a", 0, 0, 0], ["Ru", "4e", 0, 0, 0.3323], ["O", "4f", 0.3067, 0.3067, 0], ["O", "8j", 0.2959, 0.2959, 0.3234]], "relaxed_in": "r²SCAN+U (U = 3 eV on Cu)", "starting_structure": "a guess, made by putting other elements into another crystal's structure, and relaxing or resizing it with learned potentials"}, "values": {"filled_shells": {"Cu 3d": {"electrons_per_atom": 9.2, "centre_eV": -3.87, "lower_mark_eV": -6.1, "upper_mark_eV": -1.6}, "Ru 4d": {"electrons_per_atom": 5.7, "centre_eV": -4.15, "lower_mark_eV": -7.5, "upper_mark_eV": -0.5}, "O 2p": {"electrons_per_atom": 4.8, "centre_eV": -4.21, "lower_mark_eV": -7.2, "upper_mark_eV": -1.3}}, "states_at_the_fermi_level_per_eV_per_atom": 0.32, "mean_states_per_eV_per_atom_in_ranges_from_the_fermi_level": {"−1.5 to 0 eV": 0.54, "−0.3 to 0 eV": 0.39, "0 to 0.3 eV": 0.33, "0 to 1.5 eV": 0.48}, "shares_at_the_fermi_level_percent": {"O 2p": 49, "Ru 4d": 42, "Cu 3d": 6, "the rest": 3}, "states_at_the_fermi_level_per_eV_per_atom_of_its_element": {"Cu 3d": 0.17, "Ru 4d": 0.62, "O 2p": 0.24}}, "ground_state": {"method": "r²SCAN+U", "program": "our DFT code", "energy_above_hull_meV_per_atom": 1, "magnetic_order": "ferrimagnetic"}, "notes_on_the_results": {"notes": ["Within 1.5 eV of the Fermi level the density of states, per eV and atom and averaged over about 0.1 eV, is highest (0.77) at −0.50 eV. It stays above half of that from −0.78 to −0.18 eV. Within 1.5 eV of the Fermi level it is lowest (0.30) at +0.10 eV.", "The remaining notes are on the crystal's structure and ground state.", "In its magnetic order, a distortion strains the crystal by up to 0.3% and shifts atoms by up to 0.03 Å, which is averaged out in the structure that is given.", "The electrons with a U may settle in several states, and this is the lowest that a search found in this cell.", "The crystal comes out as a metal with its U, which suits insulators: a U favours moments, and an order of charges or orbitals that would open a gap can be missed.", "The ground state leaves out spin–orbit coupling, which is strong on Ru, and can change or remove the moments, and with them the order and any gap."]}, "run_times": {"this_property": ["Our DFT code, r²SCAN+U single point with density of states (18 atoms, 256 k-points, 1,575-point k-mesh for the density of states, spin-polarised): 64 s on 16 vCPUs (AMD EPYC)."]}}